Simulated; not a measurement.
{"property": "nucleation of a metal on a surface: a small cluster, flat against heaped", "metal": "Sn", "atoms": 4, "substrate": "α-cristobalite SiO₂(101) with 2.4 OSiMe₃ and 2.4 OH per nm²", "series": ["Sn clusters on α-cristobalite SiO₂(101) with 2.4 OSiMe₃ and 2.4 OH per nm², by the number of atoms", "Clusters of 4 atoms on α-cristobalite SiO₂(101) with 2.4 OSiMe₃ and 2.4 OH per nm², by the metal", "Clusters of 4 Sn atoms, by the substrate"], "slab": "The slab was cut from the bulk crystal, with two sheets of tetrahedra. Its lowest layers are held at the bulk's places, and their cut bonds are capped with H. Its top was annealed with the learned potential PET-MAD-S 1.6, and r²SCAN+rVV10 then chose among several forms. SiMe₃ took the place of H in half of the silanols. Its cell has 160 atoms. The groups are crowded, and this is one of several ways to place them.", "method": "Plane-wave PAW DFT, with a dipole correction, a 2×2 k-mesh and 0.03 eV of Gaussian smearing, from which the energies are extrapolated to none. r²SCAN+rVV10 (cutoff 570 eV) chose the structures. PBEsol (510 eV) and rev-vdW-DF2 (510 eV) relaxed those again wherever they give a value, with no wider search. All are on r²SCAN+rVV10's lattice. HSE06+D3(BJ) (510 eV) gives single points on r²SCAN+rVV10's structures. In the DFT code each final energy had a search for lower electronic states with collinear spins, which doesn't try every magnetic order. There is no spin–orbit, zero-point or thermal term, and no vibrations were calculated. The free atom is in each method's lowest state, which needn't be the real atom's.", "search": "The learned potentials PET-MAD-S v1.6.0 and PET-OMat-S v1.0.0 (with D3) and a third one relaxed 562 random, grown and altered starts, some of them as deep as the lone adatom, and any that split or came within 4.3 Å of its periodic image was dropped. r²SCAN+rVV10 at 450 eV on a 1×1 k-mesh shifted off Γ began to relax 25 of their low structures, and went on with 8, of which 4 had the full settings. A potential also chose some of the relaxations' steps, but every structure here ends on DFT's own forces (at most 0.06 eV/Å, or 0.08 in the other relaxed methods).", "definitions": "A cluster is heaped if an atom sits on top of others, or stands over 1.2 Å above one and clearly further from the slab, so an upright one counts. Any other is called flat, and can be tilted, puckered or even three-dimensional. Either may be a saddle. One under which a bond of the slab has parted counts apart, as reacted. Reactions, alloying and defects weren't searched for. But for their difference, the energies are of the lower of flat and heaped, and a positive binding is a gain.", "known_errors": "This method missed our own marks against measurements. In r²SCAN+rVV10, dimers' binding on metals had a median error of 47% (0.09 eV; always guessing the measured median gives 34%), too strong in 6 of 14, with the right sign in 10 of 11 changes over 0.1 eV. Lone atoms' binding, nearly all on metals, had a median error of 26% (0.53 eV; always guessing the measured median gives 15%), too strong in 21 of 26, with the right sign in 48 of 62 changes over 0.1 eV. Whether the flat cluster of six is the lower gave the observed wetting in 50 of 59 pairs, and wrongly said 'wets' in 9 and 'does not wet' in 0, while guessing that metals alone are wetted gets 50. No nitride, silica or passivated face was among these. A search of twice the effort from another seed, on 25 random pairs of this sort, ended over 0.1 eV lower for 8 of 129 structures and as much higher for 1 (by at most 1.2 eV, or 11% of that one's binding against free atoms). It found 6 forms that the first hadn't, and missed 3. With a denser mesh (and a metal one layer thicker) or a wider sheet, the binding per atom of 12 clusters of four against free atoms moved by at most 0.09 eV (2%). Heaped less flat moved by at most 0.11 eV (10% of its mean size), but for one case whose new search missed the lowest heap, by 2.0 eV.", "doubts": ["Some of these results are doubtful; see the notes after them."], "note": "Its heaped form reaches 2.8 Å deeper than the flat one, into the surface or a hollow of it, and so isn't a mound on top.", "energies_eV": {"heaped less flat, for the whole cluster (positive if flat is lower)": {"r²SCAN+rVV10": -0.1, "PBEsol": 0.08, "rev-vdW-DF2": -0.06, "HSE06+D3(BJ)": -0.2}, "binding per atom, against lone adatoms": {"r²SCAN+rVV10": 1.72, "PBEsol": 2.0, "rev-vdW-DF2": 1.8, "HSE06+D3(BJ)": 1.66}, "binding of the last atom, against a lone adatom": {"r²SCAN+rVV10": 2.96, "PBEsol": 3.36, "rev-vdW-DF2": 2.97}, "binding per atom, against free atoms": {"r²SCAN+rVV10": 2.41, "PBEsol": 2.54, "rev-vdW-DF2": 2.41, "HSE06+D3(BJ)": 2.46}, "binding against two clusters, of 2 and 2 atoms": {"r²SCAN+rVV10": 3.36, "PBEsol": 3.92, "rev-vdW-DF2": 3.38, "HSE06+D3(BJ)": 3.23}}, "agreement_on_the_sign": {"heaped less flat, for the whole cluster (positive if flat is lower)": "the methods disagree", "binding per atom, against lone adatoms": "all 4 methods agree"}, "structures_in_r²SCAN+rVV10": {"surface_cell_ang": [[12.86, 0.0], [-2.05, 12.69]], "flat": {"shape": "planar", "raised_atoms": 0, "distances_between_neighbours_ang": [2.81, 2.82, 2.83, 2.83, 2.96], "each_atom's_nearest_in_the_slab_ang": ["H 3.25", "H 3.40", "H 3.16, H 3.32, C 3.62", "H 3.20, H 3.49"], "heights_over_the_clean_slab's_highest_atom_but_H_ang": [2.26, 2.83, 2.65, 2.5], "largest_move_of_a_slab_atom_but_H_ang": 0.19, "bader_charge_e": 0.08, "atoms'_Hirshfeld_moments_muB": [0.0, 0.0, 0.0, 0.0], "moment_of_the_cell_muB": 0.0, "highest_filled_and_lowest_empty_level_on_the_mesh_from_the_vacuum_eV": [-5.07, -3.72], "binding_within_the_cluster_lifted_off_and_frozen_eV": 9.11, "binding_of_that_frozen_cluster_to_the_slab_eV": 0.43, "distance_to_its_periodic_image_ang": 8.2, "atoms_from_its_middle_ang": ["Sn -0.26 -1.42 -0.30", "Sn 0.26 1.44 0.27", "Sn 2.36 -0.45 0.09", "Sn -2.36 0.43 -0.06"], "nearest_slab_atoms_ang": ["H 3.83 0.54 -2.53", "H -3.97 0.74 -2.80", "H -1.07 -1.70 -3.43", "H 3.46 2.08 -1.75", "H -1.08 2.24 -2.75", "H -1.57 -4.25 -1.68", "H 1.43 -3.38 -2.66", "H 0.80 4.47 -1.55", "C 3.47 1.56 -2.71"]}, "heaped": {"shape": "planar", "raised_atoms": 2, "distances_between_neighbours_ang": [2.8, 2.82, 2.85, 2.86, 2.96], "each_atom's_nearest_in_the_slab_ang": ["H 3.85", "H 2.93, H 3.10, H 3.15, O 3.18", "H 3.05, H 3.11, H 3.38, H 3.40", "H 3.44"], "heights_over_the_clean_slab's_highest_atom_but_H_ang": [2.66, -0.57, 0.02, 2.13], "largest_move_of_a_slab_atom_but_H_ang": 0.86, "bader_charge_e": 0.12, "atoms'_Hirshfeld_moments_muB": [0.0, 0.0, 0.0, 0.0], "moment_of_the_cell_muB": 0.0, "highest_filled_and_lowest_empty_level_on_the_mesh_from_the_vacuum_eV": [-5.0, -3.57], "binding_within_the_cluster_lifted_off_and_frozen_eV": 9.1, "binding_of_that_frozen_cluster_to_the_slab_eV": 0.54, "distance_to_its_periodic_image_ang": 10.2, "atoms_from_its_middle_ang": ["Sn -1.67 0.63 1.60", "Sn 1.64 -0.73 -1.63", "Sn -0.71 0.80 -1.04", "Sn 0.74 -0.69 1.07"], "nearest_slab_atoms_ang": ["H 2.96 1.84 -1.19", "H 1.19 3.19 -0.89", "H 4.26 0.70 -0.78", "H -1.60 -2.03 -1.99", "H 1.22 -3.84 -1.92", "O 0.79 0.53 -4.43", "H -1.64 3.86 -2.12", "H 0.31 1.35 -4.24", "H -0.76 -2.27 -3.52"]}}, "states_in_HSE06+D3(BJ)": {"flat": {"moment_of_the_cell_muB": 0.0, "highest_filled_and_lowest_empty_level_on_the_mesh_from_the_vacuum_eV": [-5.28, -3.51]}, "heaped": {"moment_of_the_cell_muB": 0.0, "highest_filled_and_lowest_empty_level_on_the_mesh_from_the_vacuum_eV": [-5.2, -3.33]}, "clean slab": {"band_edges_from_the_vacuum_on_a_2x2_mesh_through_Gamma_eV": [-7.51, -0.78]}, "D3's_part_of_heaped_less_flat_which_can_jump_with_coordination_eV": -0.4}, "lone_adatom": {"binding_against_the_free_atom_eV": {"r²SCAN+rVV10": 0.69, "PBEsol": 0.54, "rev-vdW-DF2": 0.61, "HSE06+D3(BJ)": 0.8}, "in_r²SCAN+rVV10": {"each_atom's_nearest_in_the_slab_ang": ["O 2.50"], "heights_over_the_clean_slab's_highest_atom_but_H_ang": [-1.55], "largest_move_of_a_slab_atom_but_H_ang": 0.31, "bader_charge_e": 0.13, "atoms'_Hirshfeld_moments_muB": [1.5], "moment_of_the_cell_muB": 2.0, "highest_filled_and_lowest_empty_level_on_the_mesh_from_the_vacuum_eV": [-3.67, -2.27]}}, "free_atom's_unpaired_electrons": {"r²SCAN+rVV10": 2.0, "PBEsol": 2.0, "rev-vdW-DF2": 2.0, "HSE06+D3(BJ)": 2.0}, "clean_slab_in_r²SCAN+rVV10": {"band_edges_from_the_vacuum_on_a_2x2_mesh_through_Gamma_eV": [-6.86, -0.93]}, "other_runs": "Those of the lone adatom, the clean slab and the other references are in this pair's record of two atoms, and each smaller cluster's in its own.", "notes_on_the_results": {"doubts": ["The lone adatom lies 1.6 Å below the slab's highest atom but H, and so in the surface or a hollow of it.", "Under the flat cluster of 3, a slab atom over 4.5 Å away moved by 2.0 Å, so its energy may include a change of the surface itself.", "Under the heaped cluster of 3, a slab atom over 4.5 Å away moved by 0.4 Å, so its energy may include a change of the surface itself.", "An atom of the heaped cluster of 3 lies 1.1 Å below the slab's highest atom but H, and so in the surface or a hollow of it.", "Under the heaped cluster, a slab atom over 4.5 Å away moved by 0.9 Å, so its energy may include a change of the surface itself.", "In r²SCAN+rVV10 the lone adatom has sunk into the surface, while 3 of the 4 atoms of the cluster that the energies use lie over 1.5 Å higher. So its bindings against lone adatoms include the cost of bringing those up, and don't say how atoms bind when they meet on top of the surface.", "The program questioned the state or energy of the free atom in PBEsol (fractionally_occupied_shell) and the free atom in rev-vdW-DF2 (fractionally_occupied_shell)."]}, "run_times": ["relaxations with a learned potential, and not DFT, 5 runs (164 atoms): 1 to 36 s each on one shared H100.", "search for a cluster's structures on the learned potential PET-MAD-S v1.6.0 (164 atoms): 1,742 s on 8 vCPUs (AMD EPYC).", "search for a cluster's structures on the learned potential PET-OMat-S v1.0.0 (164 atoms): 3,173 s on 8 vCPUs (AMD EPYC).", "r²SCAN+rVV10 points of a first look at a cluster, in the DFT code, 9 runs (164 atoms): 12 to 21 s each on one H100.", "r²SCAN+rVV10 points of a first look at a cluster (first steps chosen on PET-MAD-S v1.6.0, corrected to them), in the DFT code, 8 runs (164 atoms): 21 to 42 s each on one H100.", "r²SCAN+rVV10 points of a first look at a cluster (first steps chosen on PET-OMat-S v1.0.0, corrected to them), in the DFT code, 8 runs (164 atoms): 20 to 36 s each on one H100.", "r²SCAN+rVV10 points that relax a cluster, in the DFT code, 7 runs (164 atoms): 11 to 22 s each on one H100.", "r²SCAN+rVV10 points that relax a cluster, with the search for lower states, in the DFT code, 4 runs (164 atoms): 20 to 26 s each on one H100.", "search for a cluster's structures at the lone adatom's depth, on the learned potential PET-MAD-S v1.6.0, 2 runs (164 atoms): 521 to 604 s each on 16 vCPUs (AMD EPYC).", "search for a cluster's structures at the lone adatom's depth, on the learned potential PET-OMat-S v1.0.0, 2 runs (164 atoms): 584 to 662 s each on 16 vCPUs (AMD EPYC).", "PBEsol points that relax a cluster, with the search for lower states, in the DFT code, 2 runs (164 atoms): 19 to 34 s each on one H100.", "rev-vdW-DF2 points that relax a cluster, with the search for lower states, in the DFT code, 2 runs (164 atoms): 20 to 23 s each on one H100.", "HSE06+D3(BJ) single point of a cluster on its slab, with the search for lower states, in the DFT code, 2 runs (164 atoms): 55 to 56 s each on one H100.", "r²SCAN+rVV10 single points of a cluster lifted off its slab, with the search for lower states, in the DFT code, 2 runs (4 atoms): 10 s each on one H100."]}